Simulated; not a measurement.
{"property": "nucleation of a metal on a surface: a small cluster, flat against heaped", "metal": "Ag", "atoms": 3, "substrate": "Si(111), with one H on each top Si atom", "series": ["Ag clusters on Si(111), with one H on each top Si atom, by the number of atoms", "Clusters of 3 atoms on Si(111), with one H on each top Si atom, by the metal", "Clusters of 3 Ag atoms, by the substrate"], "slab": "The slab was cut from the bulk crystal, with 3 bilayers and an H-capped back. The lowest bilayer and its H are held. Its cell has 72 atoms.", "method": "Plane-wave PAW DFT, with a dipole correction, a 2×2 k-mesh and 0.03 eV of Gaussian smearing, from which the energies are extrapolated to none. r²SCAN+rVV10 (cutoff 510 eV) chose the structures. PBEsol (510 eV) and rev-vdW-DF2 (510 eV) relaxed those again wherever they give a value, with no wider search. All are on r²SCAN+rVV10's lattice. In the DFT code each final energy had a search for lower electronic states with collinear spins, which doesn't try every magnetic order. There is no spin–orbit, zero-point or thermal term, and no vibrations were calculated. The free atom is in each method's lowest state, which needn't be the real atom's.", "search": "The learned potentials PET-MAD-S v1.6.0 and PET-OMat-S v1.0.0 (with D3) and a third one relaxed 370 random, grown and altered starts, and any that split or came within 4.3 Å of its periodic image was dropped. r²SCAN+rVV10 at 450 eV on a 1×1 k-mesh shifted off Γ began to relax 14 of their low structures, and went on with 7, of which 3 had the full settings. A potential also chose some of the relaxations' steps, but every structure here ends on DFT's own forces (at most 0.06 eV/Å, or 0.08 in the other relaxed methods).", "definitions": "A cluster is heaped if an atom sits on top of others, or stands over 1.2 Å above one and clearly further from the slab, so an upright one counts. Any other is called flat, and can be tilted, puckered or even three-dimensional. Either may be a saddle. One under which a bond of the slab has parted counts apart, as reacted. Reactions, alloying and defects weren't searched for. But for their difference, the energies are of the lower of flat and heaped, and a positive binding is a gain.", "known_errors": "This method missed our own marks against measurements. In r²SCAN+rVV10, dimers' binding on metals had a median error of 47% (0.09 eV; always guessing the measured median gives 34%), too strong in 6 of 14, with the right sign in 10 of 11 changes over 0.1 eV. Lone atoms' binding, nearly all on metals, had a median error of 26% (0.53 eV; always guessing the measured median gives 15%), too strong in 21 of 26, with the right sign in 48 of 62 changes over 0.1 eV. Whether the flat cluster of six is the lower gave the observed wetting in 50 of 59 pairs, and wrongly said 'wets' in 9 and 'does not wet' in 0, while guessing that metals alone are wetted gets 50. No nitride, silica or passivated face was among these. A search of twice the effort from another seed, on 25 random pairs of this sort, ended over 0.1 eV lower for 8 of 129 structures and as much higher for 1 (by at most 1.2 eV, or 11% of that one's binding against free atoms). It found 6 forms that the first hadn't, and missed 3. With a denser mesh (and a metal one layer thicker) or a wider sheet, the binding per atom of 12 clusters of four against free atoms moved by at most 0.09 eV (2%). Heaped less flat moved by at most 0.11 eV (10% of its mean size), but for one case whose new search missed the lowest heap, by 2.0 eV.", "note": "Its flat form's atoms differ in height by 1.1 Å, so that form isn't a level layer.", "energies_eV": {"heaped less flat, for the whole cluster (positive if flat is lower)": {"r²SCAN+rVV10": -0.39, "PBEsol": -0.54, "rev-vdW-DF2": -0.24}, "binding per atom, against lone adatoms": {"r²SCAN+rVV10": 0.82, "PBEsol": 0.65, "rev-vdW-DF2": 0.79}, "binding of the last atom, against a lone adatom": {"r²SCAN+rVV10": 1.16, "PBEsol": 1.04, "rev-vdW-DF2": 0.93}, "energy per atom over the bulk metal": {"r²SCAN+rVV10": 1.73, "PBEsol": 1.51, "rev-vdW-DF2": 1.51}, "binding per atom, against free atoms": {"r²SCAN+rVV10": 1.45, "PBEsol": 1.58, "rev-vdW-DF2": 1.25}}, "agreement_on_the_sign": {"heaped less flat, for the whole cluster (positive if flat is lower)": "all 3 methods agree", "binding per atom, against lone adatoms": "all 3 methods agree"}, "structures_in_r²SCAN+rVV10": {"surface_cell_ang": [[11.53, 0.0], [-5.77, 9.99]], "flat": {"shape": "planar", "raised_atoms": 0, "distances_between_neighbours_ang": [2.62, 2.64, 2.7], "each_atom's_nearest_in_the_slab_ang": ["H 2.10", "H 2.10", "H 1.78, Si 2.64"], "heights_over_the_clean_slab's_highest_atom_but_H_ang": [3.43, 3.45, 2.36], "largest_move_of_a_slab_atom_but_H_ang": 0.08, "bader_charge_e": 0.17, "atoms'_Hirshfeld_moments_muB": [-0.2, -0.2, -0.1], "moment_of_the_cell_muB": -0.9, "work_function_eV": 3.52, "binding_within_the_cluster_lifted_off_and_frozen_eV": 2.86, "binding_of_that_frozen_cluster_to_the_slab_eV": 1.09, "distance_to_its_periodic_image_ang": 8.8, "atoms_from_its_middle_ang": ["Ag 1.32 0.71 0.35", "Ag -1.38 0.61 0.37", "Ag 0.06 -1.32 -0.72"], "nearest_slab_atoms_ang": ["H -0.04 -2.84 -1.64", "H -2.04 1.06 -1.57", "H 2.07 1.09 -1.57", "Si 0.01 -2.36 -3.14"]}, "heaped": {"shape": "planar", "raised_atoms": 1, "distances_between_neighbours_ang": [2.63, 2.68, 2.74], "each_atom's_nearest_in_the_slab_ang": ["H 1.96, Si 2.78, Si 2.79", "H 2.02, Si 2.78, Si 3.08, Si 3.09", "H 3.58"], "heights_over_the_clean_slab's_highest_atom_but_H_ang": [2.03, 1.9, 4.24], "largest_move_of_a_slab_atom_but_H_ang": 0.11, "bader_charge_e": 0.35, "atoms'_Hirshfeld_moments_muB": [0.0, 0.0, 0.0], "moment_of_the_cell_muB": 0.0, "work_function_eV": 3.17, "binding_within_the_cluster_lifted_off_and_frozen_eV": 2.86, "binding_of_that_frozen_cluster_to_the_slab_eV": 1.48, "distance_to_its_periodic_image_ang": 9.3, "atoms_from_its_middle_ang": ["Ag 1.20 -0.70 -0.69", "Ag -1.16 0.67 -0.82", "Ag -0.04 0.03 1.51"], "nearest_slab_atoms_ang": ["H 2.84 -1.64 -1.19", "H -2.89 1.67 -1.20", "H -1.14 -1.90 -1.30", "H 1.08 1.94 -1.30", "Si -2.90 1.67 -2.75", "Si 2.82 -1.63 -2.76", "Si 0.86 -0.50 -3.45", "Si 0.95 1.77 -2.79", "Si -1.06 -1.70 -2.79"]}}, "lone_adatom": {"binding_against_the_free_atom_eV": {"r²SCAN+rVV10": 0.63, "PBEsol": 0.93, "rev-vdW-DF2": 0.47}, "in_r²SCAN+rVV10": {"each_atom's_nearest_in_the_slab_ang": ["H 2.46, H 2.46, H 2.46, Si 2.79, Si 2.79, Si 2.79"], "heights_over_the_clean_slab's_highest_atom_but_H_ang": [1.65], "largest_move_of_a_slab_atom_but_H_ang": 0.05, "bader_charge_e": 0.11, "atoms'_Hirshfeld_moments_muB": [-0.4], "moment_of_the_cell_muB": -1.0, "highest_filled_and_lowest_empty_level_on_the_mesh_from_the_vacuum_eV": [-3.9, -3.76]}}, "free_atom's_unpaired_electrons": {"r²SCAN+rVV10": 1.0, "PBEsol": 1.0, "rev-vdW-DF2": 1.0, "HSE06+D3(BJ)": 1.0}, "bulk_metal_cohesive_energy_eV": {"r²SCAN+rVV10": 3.17, "PBEsol": 3.09, "rev-vdW-DF2": 2.77}, "clean_slab_in_r²SCAN+rVV10": {"band_edges_from_the_vacuum_on_a_3x3_mesh_through_Gamma_eV": [-4.92, -3.63]}, "other_runs": "Those of the lone adatom, the clean slab and the other references are in this pair's record of two atoms, and each smaller cluster's in its own.", "run_times": ["relaxations with a learned potential, and not DFT, 3 runs (75 atoms): 1 to 17 s each on one shared H100.", "search for a cluster's structures on the learned potential PET-MAD-S v1.6.0 (75 atoms): 273 s on 8 vCPUs (Intel Xeon).", "search for a cluster's structures on the learned potential PET-OMat-S v1.0.0 (75 atoms): 209 s on 8 vCPUs (Intel Xeon).", "r²SCAN+rVV10 points of a first look at a cluster (first steps chosen on PET-MAD-S v1.6.0, corrected to them), in the DFT code, 3 runs (75 atoms): 76 to 165 s each on 8 vCPUs (AMD EPYC, Intel Xeon).", "r²SCAN+rVV10 points of a first look at a cluster (first steps chosen on PET-OMat-S v1.0.0, corrected to them), in the DFT code, 6 runs (75 atoms): 60 to 192 s each on 8 vCPUs (AMD EPYC, Intel Xeon).", "r²SCAN+rVV10 points of a first look at a cluster, in the DFT code, 5 runs (75 atoms): 83 to 126 s each on 8 vCPUs (AMD EPYC, Intel Xeon).", "r²SCAN+rVV10 points that relax a cluster (first steps chosen on PET-OMat-S v1.0.0, corrected to them), in the DFT code, 5 runs (75 atoms): 37 to 247 s each on 8 vCPUs (AMD EPYC, Intel Xeon).", "r²SCAN+rVV10 points that relax a cluster (first steps chosen on PET-MAD-S v1.6.0, corrected to them), in the DFT code, 2 runs (75 atoms): 143 to 273 s each on 8 vCPUs (AMD EPYC, Intel Xeon).", "r²SCAN+rVV10 points that relax a cluster, with the search for lower states (first steps chosen on PET-OMat-S v1.0.0, corrected to them), in the DFT code, 3 runs (75 atoms): 203 to 299 s each on 16 vCPUs (AMD EPYC).", "PBEsol points that relax a cluster, with the search for lower states (first steps chosen on PET-OMat-S v1.0.0, corrected to them), in the DFT code, 2 runs (75 atoms): 69 to 99 s each on 16 vCPUs (AMD EPYC).", "rev-vdW-DF2 points that relax a cluster, with the search for lower states (first steps chosen on PET-OMat-S v1.0.0, corrected to them), in the DFT code, 2 runs (75 atoms): 179 to 540 s each on 16 vCPUs (Intel Xeon).", "r²SCAN+rVV10 single points of a cluster lifted off its slab, with the search for lower states, in the DFT code, 2 runs (3 atoms): 45 to 72 s each on 8 vCPUs (AMD EPYC, Intel Xeon)."]}